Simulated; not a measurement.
{"series": "Pd clusters on bare monoclinic HfO₂(-111)", "what_changes": "the number of atoms", "about": "These values are gathered from the members' own records, and the series may have further members that aren't given here. A pair of members is compared in the methods that have both. The methods disagree on it if two put it in opposite orders, each by more than any stated margin, and it's otherwise too close to tell if one is within that margin. Signs are counted likewise. A percentage is null where the mean size is within the margin. Agreement between methods doesn't show that they're right.", "quantities": [{"quantity": "binding of the last atom, against a lone adatom, in eV", "methods_and_checks": ["Slab DFT in our DFT code, on the lowest flat and heaped clusters that a search with learned potentials and DFT found. Each semilocal method relaxed those, and any hybrid's or VASP's values are single points. A positive binding is a gain. One that breaks or much stretches a bond of the slab counts as reacted, and is used only where no other was found, or where most clusters react. A cluster is heaped if an atom sits on top of others, or stands over 1.2 Å above one and clearly further from the slab, so an upright one counts. Any other is called flat, and can be tilted, puckered or even three-dimensional. Either may be a saddle. This method missed our own marks against measurements. In r²SCAN+rVV10, dimers' binding on metals had a median error of 47% (0.09 eV; always guessing the measured median gives 34%), too strong in 6 of 14, with the right sign in 10 of 11 changes over 0.1 eV. Lone atoms' binding, nearly all on metals, had a median error of 26% (0.53 eV; always guessing the measured median gives 15%), too strong in 21 of 26, with the right sign in 48 of 62 changes over 0.1 eV. Whether the flat cluster of six is the lower gave the observed wetting in 50 of 59 pairs, and wrongly said 'wets' in 9 and 'does not wet' in 0, while guessing that metals alone are wetted gets 50. No nitride, silica or passivated face was among these. The search can miss a form's lowest cluster, and the slab, its mesh or a sheet's cell can be too small. A search of twice the effort from another seed, on 25 random pairs whose surface mostly stays intact, ended over 0.1 eV lower for 8 of 129 structures and as much higher for 1 (by at most 1.2 eV, or 11% of that one's binding against free atoms). It found 6 forms that the first hadn't, and missed 3. With a denser mesh (and a metal one layer thicker) or a wider sheet, the binding per atom of 12 clusters of four against free atoms moved by at most 0.09 eV (2%). Heaped less flat moved by at most 0.11 eV (10% of its mean size), but for one case whose new search missed the lowest heap, by 2.0 eV."], "members": [{"member": "2 atoms", "note": "Its own record lists doubts.", "r²SCAN+rVV10": 0.34, "PBEsol": 0.27, "rev-vdW-DF2": 0.29, "HSE06+D3(BJ)": 0.1}, {"member": "3 atoms", "note": "Its own record lists doubts.", "r²SCAN+rVV10": 0.87, "PBEsol": 0.88, "rev-vdW-DF2": 0.69}, {"member": "4 atoms", "note": "Its own record lists doubts.", "r²SCAN+rVV10": 1.31, "PBEsol": 1.45, "rev-vdW-DF2": 1.41}, {"member": "5 atoms", "note": "Its own record lists doubts.", "r²SCAN+rVV10": 1.1, "PBEsol": 1.22, "rev-vdW-DF2": 1.08}, {"member": "6 atoms", "note": "Its own record lists doubts.", "r²SCAN+rVV10": 0.73, "PBEsol": 0.86, "rev-vdW-DF2": 0.79}], "agreement": {"margin": 0.05, "all methods": {"on_each_member's_sign": {"agree": 5, "disagree": 0}, "on_each_pair's_order": {"agree": 9, "disagree": 1}}, "PBEsol against r²SCAN+rVV10": {"on_each_member's_sign": {"agree": 5, "disagree": 0}, "on_each_pair's_order": {"agree": 9, "disagree": 0, "too_close_to_tell": 1}, "mean_difference": 0.066, "mean_absolute_difference_as_percent_of_the_mean_size": 10.8, "mean_absolute_difference_in_changes_between_members_as_percent_of_their_mean_size": 23.4}, "rev-vdW-DF2 against r²SCAN+rVV10": {"on_each_member's_sign": {"agree": 5, "disagree": 0}, "on_each_pair's_order": {"agree": 9, "disagree": 1}, "mean_difference": -0.018, "mean_absolute_difference_as_percent_of_the_mean_size": 9.4, "mean_absolute_difference_in_changes_between_members_as_percent_of_their_mean_size": 29.0}}}, {"quantity": "energy per atom over the bulk metal, in eV", "methods_and_checks": ["Slab DFT in our DFT code, on the lowest flat and heaped clusters that a search with learned potentials and DFT found. Each semilocal method relaxed those, and any hybrid's or VASP's values are single points. A positive binding is a gain. One that breaks or much stretches a bond of the slab counts as reacted, and is used only where no other was found, or where most clusters react. A cluster is heaped if an atom sits on top of others, or stands over 1.2 Å above one and clearly further from the slab, so an upright one counts. Any other is called flat, and can be tilted, puckered or even three-dimensional. Either may be a saddle. This method missed our own marks against measurements. In r²SCAN+rVV10, dimers' binding on metals had a median error of 47% (0.09 eV; always guessing the measured median gives 34%), too strong in 6 of 14, with the right sign in 10 of 11 changes over 0.1 eV. Lone atoms' binding, nearly all on metals, had a median error of 26% (0.53 eV; always guessing the measured median gives 15%), too strong in 21 of 26, with the right sign in 48 of 62 changes over 0.1 eV. Whether the flat cluster of six is the lower gave the observed wetting in 50 of 59 pairs, and wrongly said 'wets' in 9 and 'does not wet' in 0, while guessing that metals alone are wetted gets 50. No nitride, silica or passivated face was among these. The search can miss a form's lowest cluster, and the slab, its mesh or a sheet's cell can be too small. A search of twice the effort from another seed, on 25 random pairs whose surface mostly stays intact, ended over 0.1 eV lower for 8 of 129 structures and as much higher for 1 (by at most 1.2 eV, or 11% of that one's binding against free atoms). It found 6 forms that the first hadn't, and missed 3. With a denser mesh (and a metal one layer thicker) or a wider sheet, the binding per atom of 12 clusters of four against free atoms moved by at most 0.09 eV (2%). Heaped less flat moved by at most 0.11 eV (10% of its mean size), but for one case whose new search missed the lowest heap, by 2.0 eV."], "members": [{"member": "2 atoms", "note": "Its own record lists doubts.", "r²SCAN+rVV10": 1.89, "PBEsol": 2.0, "rev-vdW-DF2": 1.83}, {"member": "3 atoms", "note": "Its own record lists doubts.", "r²SCAN+rVV10": 1.66, "PBEsol": 1.75, "rev-vdW-DF2": 1.65}, {"member": "4 atoms", "note": "Its own record lists doubts.", "r²SCAN+rVV10": 1.43, "PBEsol": 1.49, "rev-vdW-DF2": 1.38}, {"member": "5 atoms", "note": "Its own record lists doubts.", "r²SCAN+rVV10": 1.34, "PBEsol": 1.37, "rev-vdW-DF2": 1.28}, {"member": "6 atoms", "note": "Its own record lists doubts.", "r²SCAN+rVV10": 1.33, "PBEsol": 1.36, "rev-vdW-DF2": 1.26}], "agreement": {"margin": 0.04, "all methods": {"on_each_member's_sign": {"agree": 5, "disagree": 0}, "on_each_pair's_order": {"agree": 9, "disagree": 0, "too_close_to_tell": 1}}, "PBEsol against r²SCAN+rVV10": {"on_each_member's_sign": {"agree": 5, "disagree": 0}, "on_each_pair's_order": {"agree": 9, "disagree": 0, "too_close_to_tell": 1}, "mean_difference": 0.064, "mean_absolute_difference_as_percent_of_the_mean_size": 4.2, "mean_absolute_difference_in_changes_between_members_as_percent_of_their_mean_size": 15.3}, "rev-vdW-DF2 against r²SCAN+rVV10": {"on_each_member's_sign": {"agree": 5, "disagree": 0}, "on_each_pair's_order": {"agree": 9, "disagree": 0, "too_close_to_tell": 1}, "mean_difference": -0.05, "mean_absolute_difference_as_percent_of_the_mean_size": 3.3, "mean_absolute_difference_in_changes_between_members_as_percent_of_their_mean_size": 9.0}}}, {"quantity": "heaped less flat, for the whole cluster (positive if flat is lower), in eV", "methods_and_checks": ["Slab DFT in our DFT code, on the lowest flat and heaped clusters that a search with learned potentials and DFT found. Each semilocal method relaxed those, and any hybrid's or VASP's values are single points. A positive binding is a gain. One that breaks or much stretches a bond of the slab counts as reacted, and is used only where no other was found, or where most clusters react. A cluster is heaped if an atom sits on top of others, or stands over 1.2 Å above one and clearly further from the slab, so an upright one counts. Any other is called flat, and can be tilted, puckered or even three-dimensional. Either may be a saddle. This method missed our own marks against measurements. In r²SCAN+rVV10, dimers' binding on metals had a median error of 47% (0.09 eV; always guessing the measured median gives 34%), too strong in 6 of 14, with the right sign in 10 of 11 changes over 0.1 eV. Lone atoms' binding, nearly all on metals, had a median error of 26% (0.53 eV; always guessing the measured median gives 15%), too strong in 21 of 26, with the right sign in 48 of 62 changes over 0.1 eV. Whether the flat cluster of six is the lower gave the observed wetting in 50 of 59 pairs, and wrongly said 'wets' in 9 and 'does not wet' in 0, while guessing that metals alone are wetted gets 50. No nitride, silica or passivated face was among these. The search can miss a form's lowest cluster, and the slab, its mesh or a sheet's cell can be too small. A search of twice the effort from another seed, on 25 random pairs whose surface mostly stays intact, ended over 0.1 eV lower for 8 of 129 structures and as much higher for 1 (by at most 1.2 eV, or 11% of that one's binding against free atoms). It found 6 forms that the first hadn't, and missed 3. With a denser mesh (and a metal one layer thicker) or a wider sheet, the binding per atom of 12 clusters of four against free atoms moved by at most 0.09 eV (2%). Heaped less flat moved by at most 0.11 eV (10% of its mean size), but for one case whose new search missed the lowest heap, by 2.0 eV."], "members": [{"member": "3 atoms", "note": "Its own record lists doubts.", "r²SCAN+rVV10": 0.41, "PBEsol": 0.14, "rev-vdW-DF2": 0.09}, {"member": "4 atoms", "note": "Its own record lists doubts.", "r²SCAN+rVV10": -0.48, "PBEsol": -0.44, "rev-vdW-DF2": -0.45, "HSE06+D3(BJ)": -0.37}, {"member": "5 atoms", "note": "Its own record lists doubts.", "r²SCAN+rVV10": -0.85, "PBEsol": -0.77, "rev-vdW-DF2": -0.76}, {"member": "6 atoms", "note": "Its own record lists doubts.", "r²SCAN+rVV10": -0.59, "PBEsol": -0.55, "rev-vdW-DF2": -0.57, "HSE06+D3(BJ)": -0.64}], "agreement": {"margin": 0.05, "all methods": {"on_each_member's_sign": {"agree": 4, "disagree": 0}, "on_each_pair's_order": {"agree": 6, "disagree": 0}}, "PBEsol against r²SCAN+rVV10": {"on_each_member's_sign": {"agree": 4, "disagree": 0}, "on_each_pair's_order": {"agree": 6, "disagree": 0}, "mean_difference": -0.0275, "mean_absolute_difference_as_percent_of_the_mean_size": 18.5, "mean_absolute_difference_in_changes_between_members_as_percent_of_their_mean_size": 27.0}, "rev-vdW-DF2 against r²SCAN+rVV10": {"on_each_member's_sign": {"agree": 4, "disagree": 0}, "on_each_pair's_order": {"agree": 6, "disagree": 0}, "mean_difference": -0.045, "mean_absolute_difference_as_percent_of_the_mean_size": 19.7, "mean_absolute_difference_in_changes_between_members_as_percent_of_their_mean_size": 31.9}, "HSE06+D3(BJ) against r²SCAN+rVV10": {"on_each_member's_sign": {"agree": 2, "disagree": 0}, "on_each_pair's_order": {"agree": 1, "disagree": 0}, "mean_difference": 0.03, "mean_absolute_difference_as_percent_of_the_mean_size": 15.0, "mean_absolute_difference_in_changes_between_members_as_percent_of_their_mean_size": 145.5}}}]}